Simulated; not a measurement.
{"material": "amorphous Si₉₃Mg₇ oxide", "family": "silicate, aluminate and oxynitride glasses", "design": {"Al": 0, "Mg": 7, "Sr": 0, "La": 0, "Y": 0, "Sc": 0, "Ta": 0, "Ti": 0, "nitrogen": 0}, "nominal_atomic_percent": {"Si": 31.74, "Mg": 2.39, "O": 65.87}, "method": "One small cell of this glass, which a learned potential quenched from the melt. r²SCAN in the DFT code relaxed the atoms without spin, in a cell whose volume the potential had set, and HSE06 was run on the result. A gap lies between a cell's highest filled and lowest empty levels at Γ, so tail and defect states count. The formation energy is from the elements' crystals and O₂ and N₂ molecules, with no correction. The quench is many orders of magnitude faster than any real melt's, and the glass has no hydrogen or pores, so a deposited film may be denser or lighter. This composition may crystallise or unmix when it is really melted.", "check_against_measurements": "None of these values has been checked against measurements.", "atoms_in_the_cell": {"Mg": 2, "O": 52, "Si": 25}, "shows_crystalline_order": false, "formation_energy_ev_per_atom": -2.898, "r2scan_gap_ev": 4.809, "hse06_gap_ev": 5.915, "relaxation": {"converged": true, "steps": 7, "energy_change_ev": -0.098, "largest_force_left_ev_per_angstrom": 0.03}, "structure_from_the_learned_potential": {"cubic_cell_side_angstrom": 10.595, "positions_angstrom": {"Mg": [[9.881, 10.001, 5.507], [3.895, 2.995, 2.722]], "O": [[2.55, 6.114, 7.19], [3.847, 4.848, 2.605], [9.335, 9.082, 9.528], [0.204, 6.668, 2.377], [6.795, 8.663, 5.483], [6.611, 8.685, 0.328], [10.343, 0.342, 2.493], [7.819, 1.821, 5.44], [4.951, 7.286, 6.853], [9.884, 2.537, 6.982], [0.734, 8.889, 5.178], [7.001, 8.591, 8.099], [5.304, 2.404, 6.363], [5.615, 3.041, 4.121], [1.338, 9.75, 9.109], [2.724, 6.735, 1.146], [1.234, 1.622, 8.402], [8.125, 7.112, 1.833], [0.738, 8.411, 0.6], [8.941, 10.111, 7.103], [0.225, 2.886, 2.154], [9.059, 5.311, 8.401], [5.398, 6.814, 1.751], [6.352, 4.874, 8.629], [1.185, 1.049, 0.398], [3.252, 2.509, 4.756], [1.736, 3.613, 6.803], [7.437, 0.14, 9.348], [7.399, 6.468, 6.736], [4.251, 4.994, 5.595], [6.397, 8.848, 2.921], [8.384, 10.193, 3.939], [0.348, 7.237, 8.844], [1.114, 1.285, 5.672], [8.952, 4.733, 2.394], [5.526, 0.492, 0.515], [4.588, 5.203, 10.59], [3.113, 7.511, 5.045], [9.669, 3.485, 4.578], [9.811, 5.777, 0.168], [7.991, 0.012, 1.322], [2.048, 1.282, 3.029], [7.803, 4.044, 6.545], [8.406, 2.105, 2.771], [5.352, 2.72, 9.736], [3.689, 4.174, 8.42], [1.045, 4.805, 9.012], [3.632, 2.21, 1.092], [2.046, 8.546, 2.908], [3.431, 0.763, 9.53], [2.971, 10.214, 4.788], [5.931, 0.379, 4.491]], "Si": [[8.822, 3.016, 5.889], [0.864, 2.268, 6.995], [4.473, 1.575, 10.523], [2.36, 1.102, 4.611], [9.472, 3.337, 2.967], [6.498, 7.787, 6.81], [6.254, 1.832, 5.117], [8.237, 9.638, 8.427], [2.248, 4.699, 7.916], [4.499, 3.433, 5.349], [6.825, 9.636, 4.229], [5.013, 4.259, 9.369], [3.724, 6.494, 6.136], [6.643, 7.807, 1.692], [0.865, 1.399, 1.926], [0.288, 8.643, 9.659], [10.348, 5.782, 9.249], [1.464, 7.556, 1.779], [1.821, 0.645, 9.541], [8.758, 0.527, 2.597], [2.167, 8.751, 4.527], [7.63, 5.18, 7.66], [4.108, 5.862, 1.423], [6.87, 10.291, 0.197], [9.415, 6.122, 1.698]]}}, "structure_relaxed_by_dft": {"cubic_cell_side_angstrom": 10.595, "positions_angstrom": {"Mg": [[9.839, 9.804, 5.546], [4.001, 3.031, 2.692]], "O": [[2.53, 6.147, 7.132], [3.865, 4.871, 2.651], [9.309, 9.1, 9.569], [0.18, 6.678, 2.404], [6.831, 8.679, 5.509], [6.572, 8.707, 0.348], [10.341, 0.328, 2.446], [7.831, 1.799, 5.466], [4.956, 7.291, 6.836], [9.916, 2.531, 6.976], [0.784, 8.841, 5.207], [7.027, 8.564, 8.109], [5.298, 2.385, 6.357], [5.651, 3.039, 4.12], [1.29, 9.771, 9.114], [2.693, 6.697, 1.162], [1.282, 1.632, 8.374], [8.109, 7.094, 1.786], [0.727, 8.408, 0.612], [8.949, 10.129, 7.139], [0.225, 2.886, 2.193], [9.027, 5.353, 8.422], [5.374, 6.829, 1.753], [6.318, 4.892, 8.622], [1.162, 1.093, 0.377], [3.298, 2.502, 4.688], [1.76, 3.633, 6.775], [7.397, 0.137, 9.352], [7.389, 6.443, 6.709], [4.277, 4.979, 5.615], [6.41, 8.816, 2.947], [8.407, 10.179, 3.953], [0.315, 7.269, 8.841], [1.184, 1.306, 5.657], [8.943, 4.728, 2.387], [5.514, 0.532, 0.538], [4.582, 5.151, 0.046], [3.165, 7.503, 4.986], [9.621, 3.518, 4.59], [9.852, 5.779, 0.178], [7.95, 0.016, 1.347], [2.044, 1.242, 3.004], [7.796, 4.007, 6.591], [8.416, 2.095, 2.793], [5.316, 2.711, 9.689], [3.663, 4.233, 8.429], [1.022, 4.835, 8.954], [3.636, 2.276, 1.075], [2.042, 8.543, 2.899], [3.417, 0.747, 9.562], [2.999, 10.209, 4.759], [5.949, 0.374, 4.49]], "Si": [[8.824, 3.006, 5.909], [0.908, 2.271, 6.967], [4.45, 1.593, 10.521], [2.393, 1.099, 4.575], [9.465, 3.34, 2.977], [6.506, 7.776, 6.817], [6.27, 1.828, 5.125], [8.23, 9.647, 8.453], [2.239, 4.741, 7.883], [4.518, 3.424, 5.341], [6.841, 9.626, 4.236], [4.992, 4.262, 9.373], [3.734, 6.502, 6.109], [6.63, 7.798, 1.686], [0.859, 1.403, 1.917], [0.263, 8.655, 9.681], [10.341, 5.809, 9.243], [1.449, 7.542, 1.781], [1.812, 0.648, 9.538], [8.757, 0.516, 2.598], [2.193, 8.745, 4.51], [7.608, 5.177, 7.677], [4.094, 5.857, 1.445], [6.837, 10.302, 0.207], [9.415, 6.12, 1.693]]}}, "run_times": ["a learned potential's quench at 7 K/ps in LAMMPS, 4 melts to a run, 4 runs (399 to 401 atoms): 3,628 to 5,096 s each on 4 vCPUs (AMD EPYC).", "a learned potential's quench of 6 small cells in LAMMPS (79 atoms): 237 s on 4 vCPUs (AMD EPYC).", "r²SCAN relaxation, 6 runs (79 atoms): 30 to 71 s each on 16 vCPUs (AMD EPYC, Intel Xeon).", "r²SCAN single point, 6 runs (79 atoms): 7 to 15 s each on 16 vCPUs (Intel Xeon).", "HSE06 single point, 6 runs (79 atoms): 19 to 40 s each on 16 vCPUs (Intel Xeon)."]}